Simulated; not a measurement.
{"formula": "MgGa4O7", "space_group": "C2/c", "property": "lattice thermal conductivity", "of": {"temperature_K": 300}, "method": {"name": "the phonons' Boltzmann equation with three-phonon, four-phonon and isotope scattering, and wave-like tunnelling between branches, on forces from r²SCAN", "program": "The DFT code, phono3py 4.13 and FourPhonon 1.3, with our own scripts for the force constants", "known_error": "In our test of r²SCAN near 300 K on 44 crystals that are bonded in three dimensions, it lay typically 13% above single crystals' measured values and 50% above polycrystals', and one in ten was off by a factor of 2."}, "notes": ["The crystal is taken as perfectly ordered, and any mixing of its elements on one kind of site, as in a solid solution, would usually lower the conductivity, and greatly if their masses differ widely.", "The conductivity is a mean over directions, for the perfect lattice as it is at 0 K, whether or not that survives to this temperature.", "The force constants were fitted to the forces in 70 randomly displaced supercells, with Born charges found by perturbation theory with r²SCAN.", "The strongest bonds set the cubic forces' share, which says little of a loosely held atom.", "The carriers' medians are weighted by the heat that each mode carries, and that of the free path needn't be the product of the other two. These medians follow whichever modes still carry the heat, so more scattering can raise them.", "The carriers' speed along a direction is only its part that way, and the figures that name no direction are of the mean.", "Branches are counted from the lowest at each wavevector.", "The phonons' mesh has 270 wavevectors, and a listed mode's share of the heat is that of all its equivalent wavevectors together. The modes nearest Γ also stand for the longer waves that the mesh misses, so their shares, and those of the lowest frequencies, depend on the mesh. The four-phonon rates are sampled at random, so the lifetime and share of a mode that is scattered mostly that way can be far off.", "Tunnelling between branches is in the conductivity, and is left out of the shares of the heat and of the medians.", "The grains' walls are taken to scatter every phonon. The values by axis within one grain have the bulk crystal's tunnelling.", "An element's sites are numbered in the order in which the structure lists them.", "Wavevectors q are in the reciprocal axes of the conventional cell.", "The remaining notes are on the crystal's structure and ground state.", "The gap in r²SCAN is typically 20 to 30% too narrow, by our tests."], "values": {"conductivity_W_per_m_K": 6.6, "conductivity_by_axis_W_per_m_K": {"a": 6.0, "b": 4.5, "c": 8.6}, "principal_conductivities_W_per_m_K": [4.5, 5.7, 9.7], "isotopically_pure_conductivity_W_per_m_K": 6.7, "conductivity_in_100_nm_grains_W_per_m_K": 4.5, "conductivity_by_axis_within_one_100_nm_grain_W_per_m_K": {"a": 3.9, "b": 3.1, "c": 6.1}, "frequency_below_which_heat_is_carried_in_100_nm_grains_cm-1": {"50%": 94, "90%": 253}, "percent_of_heat_by_the_lowest_three_branches_in_100_nm_grains": 46, "lattice_thermal_diffusivity_mm2_per_s": 2.7, "isochoric_heat_capacity_MJ_per_m3_K": 2.47, "heat_carriers": {"median_free_path_nm": 33, "median_speed_km_per_s": 2.8, "median_lifetime_ps": 11, "percent_of_heat_capacity_that_carries_half_the_heat": 0.84}, "heat_carriers_along_the_best_direction": {"median_speed_km_per_s": 2.5, "median_lifetime_ps": 10, "percent_of_heat_capacity_that_carries_half_the_heat": 0.57}, "heat_carriers_along_the_worst_direction": {"median_speed_km_per_s": 1.9, "median_lifetime_ps": 14, "percent_of_heat_capacity_that_carries_half_the_heat": 0.29}, "frequency_below_which_heat_is_carried_cm-1": {"50%": 68, "90%": 217}, "percent_of_heat_by_frequency_cm-1": {"0 to 50": 37, "50 to 100": 32, "100 to 150": 13, "150 to 200": 7, "200 to 250": 5, "250 to 300": 3, "over 300": 4}, "percent_of_heat_by_branch": {"1": 20, "2": 30, "3": 12, "4": 5, "5": 3, "6": 2, "7 to 72": 28}, "modes_that_carry_the_most_heat": [{"branch": 2, "at": "q = (0, 0, 1/9)", "equivalent_wavevectors": 2, "frequency_cm-1": 26, "speed_km_per_s": 3.7, "lifetime_ps": 130, "percent_of_heat": 4.8}, {"branch": 1, "at": "q = (1/3, 0, 0)", "equivalent_wavevectors": 2, "frequency_cm-1": 25, "speed_km_per_s": 3.3, "lifetime_ps": 120, "percent_of_heat": 4.5}, {"branch": 2, "at": "q = (1/3, 1/5, 0)", "equivalent_wavevectors": 4, "frequency_cm-1": 41, "speed_km_per_s": 3.4, "lifetime_ps": 58, "percent_of_heat": 3.7}, {"branch": 2, "at": "q = (0, 1/5, 1/9)", "equivalent_wavevectors": 4, "frequency_cm-1": 35, "speed_km_per_s": 3.6, "lifetime_ps": 39, "percent_of_heat": 2.6}, {"branch": 3, "at": "q = (1/3, 1/5, 0)", "equivalent_wavevectors": 4, "frequency_cm-1": 70, "speed_km_per_s": 5.4, "lifetime_ps": 14, "percent_of_heat": 2.3}, {"branch": 3, "at": "q = (1/3, 0, 0)", "equivalent_wavevectors": 2, "frequency_cm-1": 56, "speed_km_per_s": 5.8, "lifetime_ps": 18, "percent_of_heat": 2.2}, {"branch": 1, "at": "q = (1/3, 0, −1/9)", "equivalent_wavevectors": 2, "frequency_cm-1": 22, "speed_km_per_s": 2.5, "lifetime_ps": 97, "percent_of_heat": 2.0}, {"branch": 2, "at": "q = (1/3, 1/5, 1/9)", "equivalent_wavevectors": 4, "frequency_cm-1": 53, "speed_km_per_s": 3.5, "lifetime_ps": 32, "percent_of_heat": 1.8}], "heat_capacity_weighted_anharmonic_linewidth_percent_of_frequency": 1.4, "cubic_forces_at_classical_thermal_displacements_percent_of_harmonic": 16, "four_phonon_percent_of_heat_carrying_phonons_scattering": 17, "tunnelling_percent_of_conductivity": 7}, "structure": {"cell": {"a": 12.581, "b": 8.856, "c": 5.471, "beta": 104.97}, "sites": [["Mg", "4e", 0, 0.2194, 0.25], ["Ga", "8f", 0.1212, 0.4359, 0.7133], ["Ga", "8f", 0.1465, 0.0836, 0.8319], ["O", "4e", 0, 0.4541, 0.25], ["O", "8f", 0.1014, 0.2414, 0.6141], ["O", "8f", 0.1053, 0.0849, 0.1302], ["O", "8f", 0.1994, 0.4364, 0.0553]], "relaxed_in": "r²SCAN", "starting_structure": "a guess, made by putting other elements into another crystal's structure, and relaxing or resizing it with learned potentials"}, "ground_state": {"method": "r²SCAN", "program": "dft", "energy_above_hull_meV_per_atom": 41, "magnetic_order": "none"}, "notes_on_the_results": {"notes": ["The direction of the lowest principal value lies along b.", "The conductivity would be 29% higher without four-phonon scattering, and 2% lower in the relaxation-time approximation.", "Our own correction for the longest sound waves, which phono3py's mesh samples poorly, gives 14% of the conductivity.", "Tunnelling isn't calculated again for the mean values without four-phonon scattering, with one isotope of each element and in grains, but is held at 0.49 W/(m K).", "By the fitted force constants, the lowest optical mode at Γ is 80 cm⁻¹, moving the atoms mostly along c, with 53% of its kinetic energy on O (41% on O1) and 46% on Ga (38% on Ga1); and the lowest mode of the waves that double the cell, at the zone-boundary point q = (1, 0, 0), is 43 cm⁻¹, with 64% of its kinetic energy on Ga (36% on Ga2 and 29% on Ga1) and 30% on O (11% on O4).", "A separate calculation of its harmonic spectrum, by frozen waves, found no imaginary mode at its own wavevectors."]}, "run_times": {"this_property": ["Drawing of randomly displaced supercells: 2 s on 4 vCPUs (AMD EPYC).", "r²SCAN single point, 66 runs: from 11 s (72 atoms, 6 k-points) to 39 s (120 atoms, 2×2×2 k-mesh) on 16 vCPUs (AMD EPYC), summing to 19 min.", "r²SCAN single point, 8 runs: from 20 s (96 atoms, 2 k-points) to 30 s (72 atoms, 4 k-points) on 4 vCPUs (AMD EPYC), summing to 3.6 min.", "r²SCAN DFPT permittivity and Born charges with their ground state (24 atoms, 36 k-points, further k-points of its own for the field's response): 33 s on 16 vCPUs (AMD EPYC).", "phono3py and FourPhonon, phonon Boltzmann transport with three-phonon scattering and randomly sampled four-phonon processes, after a fit of force constants to given forces (24 atoms, 270 three-phonon q-points): 8.1 min on 16 vCPUs (Intel Xeon).", "Together these used 7.7 vCPU-hours."]}}